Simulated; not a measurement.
{"material": "R-3m PtCoO₂(11-20) on Pnma SnSe(100)", "family": "metals on semiconductors and insulators", "design": {"substrate": "SnSe", "film": "PtCoO2", "fit": 1}, "method": "One abrupt interface between two stoichiometric slabs in vacuum, at 0 K, with the film strained to the substrate. Indices are on the axes of each space group's standard setting. Each crystal was relaxed beforehand in r²SCAN+rVV10 in VASP. The learned potential PET-MAD ranked its faces and endings, and with D3 chose the arrangement, and but for magnetic metals and some other magnets set the film's thinning and inner displacements and each slab's far face, which DFT holds as they are. r²SCAN+rVV10 in our DFT code (PAW, 480 eV, dipole correction) relaxed up to 6 Å on each side of the interface, and the same atoms of each slab alone, for up to three pairs of endings. The values are those of the pair with the highest work of separation less the cost of its two cuts, which is the potential's less what the bare slabs gain in DFT. Band edges are those of the unstrained bulk crystals in HSE06, plus any spin–orbit shift from r²SCAN in VASP, lined up by the atoms' potentials in each slab's middle, and followed to the interface along any field there.", "check_against_measurements": {"summary": "The barriers were compared with published measurements on 249 pairs, whatever face was measured and with a pair's two barriers related by its measured gap, and were 0.45 eV off for electrons and 0.53 for holes (root mean square), with the largest misses on wide gaps. Their differences between two substrates under one metal beat predicting none, though for electrons only narrowly without the gaps of over 5 eV, but those between two metals on one substrate didn't: they were 0.44 eV off against 0.38, though 70% of those measured at 0.2 eV or more had the right sign. The works were compared with those of 62 pairs, mostly from liquid drops on ceramics or glass and then raised by 28% (the median by which the solid metals' calculated surface energies exceed their liquids' measured surface tensions), and were 0.76 J/m² too high on average, most of all on nitrides, SiC and diamond, and their differences were worse than predicting none (1.04 against 0.54 J/m²). The dipole is unchecked. Where two metals' barriers were calculated to differ by 0.65 eV or more, the measured difference was typically a third of that, so a ranking of metals is the calculation's, and may not hold in real contacts. The 25 electron barriers that were calculated at 0.6 eV or less, with 1.5 eV or more for holes, were 0.5 eV too low on average. About a fifth of the library was added after this comparison: most of its magnets, ordered alloys and semimetals, every crystal of over 24 atoms, and those with Pr, Nd or a noble gas. Eleven electron barriers with those metals, seven of them Cr's, were then 0.77 eV off, or 0.43 without Cr on BN, which was 2.2 eV too low. Three more were stopped unfinished.", "properties": {"electron barrier": {"bar": "missed, with an error in a change of substrate of 0.63 eV, against a bar of 0.40 and 1.31 for predicting no change", "least_change_taken_as_resolved": "0.65 eV"}, "hole barrier": {"bar": "missed, with an error in a change of substrate of 0.80 eV, against a bar of 0.40 and 1.71 for predicting no change", "least_change_taken_as_resolved": "0.8 eV"}}, "failed": {"a barrier's change between two metals on one substrate": "an error of 0.44 eV, against a bar of 0.40 and 0.38 for predicting no change", "work of separation": "an error in a change of 1.04 J/m², against a bar of 0.45 and 0.54 for predicting no change"}}, "known_limit": "Against measurements of liquid metals on crystals with a gap, this method's works of separation did worse than predicting no change. They are those of ideal, clean faces, and can be many times the measured ones, above all on diamond, SiC and nitrides.", "warnings": ["Nothing tests how far the two crystals would react in time, or whether this interface could be grown. Other faces, endings or oxygen contents can give very different values."], "substrate": {"formula": "SnSe", "space_group": "Pnma", "lattice_lengths_A": [11.486, 4.112, 4.608], "face": "(100)", "cells_in_the_ending": 1, "outer_planes_before_relaxing": "Sn, Se at 0.3 Å, Se at 2.7 Å", "on_the_relaxed_bare_face": "each element's outermost atom lies at a depth of 0.0 Å for Sn and 0.3 Å for Se", "hse06_gap_eV": 0.98, "r2scan_rvv10_gap_without_spin_orbit_coupling_eV": 0.84, "spin_orbit_coupling_included": true, "bare_ionisation_energy_eV": 4.73, "bare_electron_affinity_eV": 3.75}, "film": {"formula": "PtCoO2", "space_group": "R-3m", "lattice_lengths_A": [2.815, 2.815, 17.819], "face": "(11-20)", "cells_in_the_ending": 1, "outer_planes_before_relaxing": "PtCoO₂, PtCoO₂ at 1.4 Å, PtCoO₂ at 2.8 Å", "on_the_relaxed_bare_face": "each element's outermost atom lies at a depth of 0.0 Å for O, 0.1 Å for Co and 0.2 Å for Pt", "note": "The lattice lengths are the unstrained crystal's, and the bare levels the strained film's.", "bare_work_function_eV": 4.77}, "fit": "2 cells of PtCoO₂(11-20) on 3 of SnSe(100), with [1-10-1] along [011], in 56.8 Å² and 120 atoms; the film is strained by +2.2% and −4.0% in the plane and +1.3% along its normal", "values": {"electron_barrier_eV": 0.36, "hole_barrier_eV": 0.62, "work_of_separation_J_per_m2": 1.4, "shortest_distance_across_A": 2.29, "interface_dipole_eV": 0.66}, "standard_errors": {}, "definitions": {"electron_barrier_eV": "The substrate's conduction edge less the Fermi level.", "hole_barrier_eV": "The Fermi level less the substrate's valence edge.", "work_of_separation_J_per_m2": "The energy to part the interface into two relaxed slabs, with the film still strained.", "shortest_distance_across_A": "The shortest distance between an atom of the substrate and one of the film.", "interface_dipole_eV": "How far joining raises the film's levels against the substrate's, from where a common vacuum level puts them."}, "search": ["the learned potential PET-MAD, with D3's dispersion, relaxed 32 placings, and has a work of separation of 1.45 J/m² for this one", "SnSe ends, before relaxing and in one cell of its face, in Sn, Se at 0.3 Å, Se at 2.7 Å", "PtCoO₂ ends, before relaxing and in one cell of its face, in PtCoO₂, PtCoO₂ at 1.4 Å, PtCoO₂ at 2.8 Å"], "other_endings": [], "bonding": "shortest distance across 2.29 Å (O–Sn, the film's atom first); contacts within 1.17 times their covalent radii and 0.7 Å of both atoms' shortest: O–Sn 3.5 per nm² at 2.29–2.31 Å, Co–Se 1.8 per nm² at 2.31 Å, Co–Sn 5.3 per nm² at 2.52–2.69 Å, Pt–Se 3.5 per nm² at 2.52–2.63 Å, Pt–Sn 7.0 per nm² at 2.83–2.99 Å", "structure": {"cell_A": [[4.112, 4.608, 0.0], [-8.224, 4.608, 0.0], [0.0, 0.0, 48.0]], "symbols": "Sn Se Se Sn Sn Se Se Sn Sn Se Se Sn Sn Se Se Sn Sn Se Se Sn Sn Se Se Sn Sn Se Se Sn Sn Se Se Sn Sn Se Se Sn Sn Se Se Sn Sn Se Se Sn Sn Se Se Sn Co Pt O O Co Pt O O Co Pt O O Co Pt O O Co Pt O O Co Pt O O Co Pt O O Co Pt O O Co Pt O O Co Pt O O Co Pt O O Co Pt O O Co Pt O O Co Pt O O Co Pt O O Co Pt O O Co Pt O O Co Pt O O", "substrate_atoms": 48, "positions_from_the_learned_potential_A": [[-5.16, 4.13, 7.26], [-3.1, 6.88, 7.57], [-5.16, 4.58, 9.96], [-3.1, 6.42, 10.27], [-1.03, 7.48, 13.03], [-3.08, 4.7, 13.36], [-1.03, 7.0, 15.75], [-3.08, 5.17, 16.09], [-5.14, 4.04, 18.77], [-3.08, 6.82, 19.1], [-5.14, 4.52, 21.49], [-3.08, 6.35, 21.83], [-5.05, 3.23, 24.41], [-2.83, 4.81, 24.79], [-4.7, 2.86, 27.2], [-3.05, 4.9, 27.64], [3.07, 4.13, 7.26], [1.01, 2.27, 7.57], [3.07, 4.58, 9.96], [1.01, 1.81, 10.27], [-5.14, 7.48, 13.03], [-7.2, 4.7, 13.36], [-5.14, 7.0, 15.75], [-7.2, 5.17, 16.09], [3.08, 4.04, 18.77], [1.03, 2.22, 19.1], [3.08, 4.52, 21.49], [1.03, 1.74, 21.83], [-5.21, 7.32, 24.7], [-6.81, 5.13, 25.07], [-4.28, 7.3, 27.32], [-7.15, 5.12, 27.99], [-1.04, 4.13, 7.26], [-3.1, 2.27, 7.57], [-1.05, 4.58, 9.96], [-3.1, 1.81, 10.27], [-1.03, 2.87, 13.03], [1.03, 4.7, 13.36], [-1.03, 2.39, 15.75], [1.03, 5.17, 16.09], [-1.03, 4.04, 18.77], [-3.08, 2.22, 19.1], [-1.03, 4.52, 21.49], [-3.08, 1.74, 21.83], [-1.19, 2.69, 24.37], [0.8, 4.3, 25.06], [-1.3, 1.58, 27.01], [0.61, 4.91, 27.75], [-1.29, 4.58, 40.7], [-1.29, 1.12, 40.58], [-0.46, 2.91, 40.73], [1.99, 3.94, 40.74], [0.77, 3.43, 39.4], [-3.34, 2.27, 39.34], [-6.57, 6.39, 39.35], [-0.12, 5.08, 39.35], [-1.29, 4.58, 37.92], [-1.29, 1.12, 37.87], [-0.38, 2.93, 37.93], [1.91, 3.92, 37.93], [0.77, 3.43, 36.51], [-3.35, 2.28, 36.48], [-6.54, 6.39, 36.51], [-0.15, 5.07, 36.51], [-1.29, 4.58, 35.1], [-1.29, 1.12, 35.1], [-0.37, 2.93, 35.1], [1.9, 3.93, 35.1], [0.77, 3.43, 33.67], [-3.35, 2.28, 33.69], [-6.54, 6.39, 33.67], [-0.15, 5.07, 33.68], [-1.29, 4.58, 32.26], [-1.27, 1.12, 32.28], [-0.36, 2.93, 32.26], [1.93, 3.93, 32.26], [0.78, 3.42, 30.81], [-3.34, 2.27, 30.9], [-6.54, 6.38, 30.82], [-0.11, 5.07, 30.86], [-1.26, 4.58, 29.4], [-1.27, 1.15, 29.57], [-0.4, 2.92, 29.51], [1.91, 3.93, 29.37], [-5.4, 6.88, 40.7], [-5.4, 3.43, 40.58], [-4.57, 5.22, 40.73], [-2.12, 6.24, 40.74], [-3.34, 5.73, 39.4], [-7.46, 4.58, 39.34], [-2.46, 4.08, 39.35], [-4.23, 7.38, 39.35], [-5.4, 6.88, 37.92], [-5.4, 3.43, 37.87], [-4.49, 5.24, 37.93], [-2.2, 6.22, 37.93], [-3.35, 5.73, 36.51], [-7.46, 4.58, 36.48], [-2.43, 4.09, 36.51], [-4.26, 7.38, 36.51], [-5.4, 6.88, 35.1], [-5.4, 3.43, 35.1], [-4.49, 5.23, 35.1], [-2.21, 6.23, 35.1], [-3.35, 5.73, 33.67], [-7.46, 4.58, 33.69], [-2.44, 4.09, 33.68], [-4.26, 7.38, 33.67], [-5.4, 6.88, 32.24], [-5.42, 3.43, 32.28], [-4.5, 5.23, 32.26], [-2.21, 6.23, 32.26], [-3.36, 5.73, 30.82], [-7.46, 4.56, 30.88], [-2.45, 4.08, 30.84], [-4.27, 7.38, 30.79], [-5.45, 6.82, 29.29], [-5.41, 3.39, 29.54], [-4.48, 5.19, 29.4], [-2.17, 6.23, 29.51]], "relaxed_positions_A": [[-5.16, 4.13, 7.26], [-3.1, 6.88, 7.57], [-5.16, 4.58, 9.96], [-3.1, 6.42, 10.27], [-1.03, 7.48, 13.03], [-3.08, 4.7, 13.36], [-1.03, 7.0, 15.75], [-3.08, 5.17, 16.09], [-5.14, 4.04, 18.77], [-3.08, 6.82, 19.1], [-5.14, 4.52, 21.49], [-3.08, 6.35, 21.83], [-5.01, 3.26, 24.42], [-2.79, 4.85, 24.8], [-4.7, 2.86, 27.19], [-3.02, 4.89, 27.65], [3.07, 4.13, 7.26], [1.01, 2.27, 7.57], [3.07, 4.58, 9.96], [1.01, 1.81, 10.27], [-5.14, 7.48, 13.03], [-7.2, 4.7, 13.36], [-5.14, 7.0, 15.75], [-7.2, 5.17, 16.09], [3.08, 4.04, 18.77], [1.03, 2.22, 19.1], [3.08, 4.52, 21.49], [1.03, 1.74, 21.83], [-5.25, 7.27, 24.72], [-6.81, 5.11, 25.1], [-4.31, 7.27, 27.34], [-7.18, 5.12, 28.09], [-1.04, 4.13, 7.26], [-3.1, 2.27, 7.57], [-1.05, 4.58, 9.96], [-3.1, 1.81, 10.27], [-1.03, 2.87, 13.03], [1.03, 4.7, 13.36], [-1.03, 2.39, 15.75], [1.03, 5.17, 16.09], [-1.03, 4.04, 18.77], [-3.08, 2.22, 19.1], [-1.03, 4.52, 21.49], [-3.08, 1.74, 21.83], [-1.2, 2.66, 24.38], [0.78, 4.26, 25.12], [-1.3, 1.61, 27.0], [0.62, 4.93, 27.77], [-1.28, 4.57, 40.72], [-1.28, 1.12, 40.6], [-0.45, 2.91, 40.75], [2.0, 3.93, 40.76], [0.78, 3.42, 39.42], [-3.33, 2.27, 39.36], [-6.56, 6.38, 39.37], [-0.11, 5.07, 39.37], [-1.28, 4.57, 37.94], [-1.28, 1.12, 37.89], [-0.37, 2.93, 37.95], [1.92, 3.91, 37.95], [0.77, 3.42, 36.54], [-3.34, 2.27, 36.5], [-6.54, 6.38, 36.53], [-0.14, 5.07, 36.53], [-1.28, 4.57, 35.12], [-1.28, 1.12, 35.12], [-0.37, 2.92, 35.12], [1.91, 3.92, 35.12], [0.78, 3.42, 33.69], [-3.34, 2.27, 33.71], [-6.53, 6.38, 33.69], [-0.14, 5.07, 33.7], [-1.28, 4.57, 32.27], [-1.27, 1.11, 32.32], [-0.36, 2.92, 32.28], [1.94, 3.92, 32.28], [0.78, 3.41, 30.83], [-3.34, 2.27, 30.91], [-6.53, 6.37, 30.85], [-0.11, 5.07, 30.89], [-1.25, 4.57, 29.42], [-1.27, 1.15, 29.59], [-0.38, 2.92, 29.52], [1.91, 3.92, 29.38], [-5.39, 6.88, 40.72], [-5.39, 3.42, 40.6], [-4.56, 5.21, 40.75], [-2.11, 6.24, 40.76], [-3.33, 5.72, 39.42], [-7.45, 4.57, 39.36], [-2.45, 4.07, 39.37], [-4.22, 7.37, 39.37], [-5.39, 6.88, 37.94], [-5.39, 3.42, 37.89], [-4.48, 5.23, 37.95], [-2.19, 6.22, 37.95], [-3.34, 5.72, 36.54], [-7.45, 4.57, 36.5], [-2.42, 4.08, 36.53], [-4.25, 7.37, 36.53], [-5.39, 6.88, 35.12], [-5.4, 3.42, 35.12], [-4.48, 5.22, 35.12], [-2.2, 6.23, 35.12], [-3.34, 5.72, 33.69], [-7.45, 4.57, 33.7], [-2.43, 4.07, 33.7], [-4.25, 7.38, 33.69], [-5.39, 6.88, 32.25], [-5.4, 3.42, 32.3], [-4.49, 5.22, 32.28], [-2.2, 6.22, 32.28], [-3.35, 5.72, 30.83], [-7.45, 4.55, 30.9], [-2.44, 4.07, 30.86], [-4.26, 7.38, 30.82], [-5.46, 6.8, 29.29], [-5.42, 3.39, 29.55], [-4.47, 5.18, 29.42], [-2.18, 6.22, 29.5]], "largest_force_eV_per_A": 0.029}, "run_times": ["structure search with the learned potential PET-MAD and D3 (120 atoms): 294 s on 16 vCPUs (AMD EPYC).", "r²SCAN+rVV10 potentials and edges of a bulk crystal in our DFT code (8 atoms): 18 s on 16 vCPUs (AMD EPYC).", "HSE06 band edges of a bulk crystal in our DFT code (8 atoms): 15 s on 16 vCPUs (AMD EPYC).", "r²SCAN+rVV10 relaxation of a slab in our DFT code, 3 runs (48 to 120 atoms): 63 to 344 s each on 16 vCPUs (AMD EPYC).", "r²SCAN+rVV10 single point of a slab in our DFT code, 3 runs (48 to 120 atoms): 76 to 474 s each on 16 vCPUs (AMD EPYC)."]}